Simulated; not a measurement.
{"material": "Fm-3m BaS(100) on I-42m Zr₃GeO₈(001)", "family": "junctions of semiconductors and insulators", "design": {"substrate": "Zr3GeO8", "film": "BaS", "fit": 1}, "method": "One abrupt interface between two stoichiometric slabs in vacuum, at 0 K, with the film strained to the substrate. Indices are on the axes of each space group's standard setting. Each crystal was relaxed beforehand in r²SCAN+rVV10 in VASP. The learned potential PET-MAD ranked its faces and endings, and with D3 chose the arrangement, and but for magnetic metals and some other magnets set the film's thinning and inner displacements and each slab's far face, which DFT holds as they are. r²SCAN+rVV10 in our DFT code (PAW, 480 eV, dipole correction) relaxed up to 6 Å on each side of the interface, and the same atoms of each slab alone, for up to three pairs of endings. The values are those of the pair with the highest work of separation less the cost of its two cuts, which is the potential's less what the bare slabs gain in DFT. Band edges are those of the unstrained bulk crystals in HSE06, plus any spin–orbit shift from r²SCAN in VASP, lined up by the atoms' potentials in each slab's middle, and followed to the interface along any field there.", "check_against_measurements": {"summary": "The valence offsets were compared with published measurements on 103 pairs, whatever face was measured, and the conduction offsets on 40, many of them derived from measured gaps. They were 0.91 and 0.93 eV off (root mean square). Half of the valence offsets were within 0.38 eV, but 19 missed by over 1 eV, and the worst by 3.9 eV. Sorted afterwards, those with a face that is said to be made neutral by a partly filled plane, or with a warning of a field, did no better than predicting no change, and those with a gap of over 6 eV were about 1.2 eV off. The work and the dipole are unchecked. About a fifth of the library was added after this comparison: most of its magnets, ordered alloys and semimetals, every crystal of over 24 atoms, and those with Pr, Nd or a noble gas.", "properties": {"valence offset": {"bar": "missed, with a mean error in a change of 0.92 eV, against a bar of 0.35 and 1.76 for predicting no change", "least_change_taken_as_resolved": "0.95 eV"}, "conduction offset": {"bar": "missed, with a mean error in a change of 0.70 eV, against a bar of 0.35 and 1.42 for predicting no change", "least_change_taken_as_resolved": "0.95 eV"}}}, "known_limit": "Our DFT code often warns that a k-mesh, which is shifted off Γ, lacks the crystal's symmetry. For 107 bulk crystals with that warning, the HSE06 gaps were within 0.1 eV of VASP's. Its effect on the slabs is untested.", "warnings": ["Nothing tests how far the two crystals would react in time, or whether this interface could be grown. Other faces, endings or oxygen contents can give very different values."], "substrate": {"formula": "Zr3GeO8", "space_group": "I-42m", "lattice_lengths_A": [5.009, 5.009, 10.454], "face": "(001)", "cells_in_the_ending": 1, "outer_planes_before_relaxing": "O₂, Zr₂ at 1.0 Å, O₂ at 1.9 Å, O₂ at 2.6 Å", "on_the_relaxed_bare_face": "each element's outermost atom lies at a depth of 0.0 Å for O, 0.9 Å for Zr and 3.6 Å for Ge", "hse06_gap_eV": 5.72, "r2scan_rvv10_gap_without_spin_orbit_coupling_eV": 4.58, "spin_orbit_coupling_included": true, "bare_ionisation_energy_eV": 8.75, "bare_electron_affinity_eV": 3.04}, "film": {"formula": "BaS", "space_group": "Fm-3m", "lattice_lengths_A": [6.388, 6.388, 6.388], "face": "(100)", "cells_in_the_ending": 1, "outer_planes_before_relaxing": "BaS, BaS at 3.2 Å", "on_the_relaxed_bare_face": "each element's outermost atom lies at a depth of 0.0 Å for Ba and 0.0 Å for S", "note": "The lattice lengths are the unstrained crystal's, and the bare levels the strained film's.", "hse06_gap_eV": 3.07, "r2scan_rvv10_gap_without_spin_orbit_coupling_eV": 2.5, "spin_orbit_coupling_included": true, "bare_ionisation_energy_eV": 4.89, "bare_electron_affinity_eV": 1.83}, "fit": "5 cells of BaS(100) on 4 of Zr₃GeO₈(001), with [031] along [100], in 100.4 Å² and 252 atoms; the film is strained by −0.8% and −0.8% in the plane and +0.6% along its normal", "values": {"valence_offset_eV": 2.58, "conduction_offset_eV": -0.07, "work_of_separation_J_per_m2": 0.54, "shortest_distance_across_A": 2.68, "interface_dipole_eV": -1.28, "alignment": "between types I and II, as the two conduction edges are nearly level"}, "standard_errors": {}, "definitions": {"valence_offset_eV": "The film's valence edge less the substrate's.", "conduction_offset_eV": "The film's conduction edge less the substrate's.", "work_of_separation_J_per_m2": "The energy to part the interface into two relaxed slabs, with the film still strained.", "shortest_distance_across_A": "The shortest distance between an atom of the substrate and one of the film.", "interface_dipole_eV": "How far joining raises the film's levels against the substrate's, from where a common vacuum level puts them."}, "search": ["the learned potential PET-MAD, with D3's dispersion, relaxed 32 placings of 2 pairs of endings, and has a work of separation of 0.69 J/m² for this one", "Zr₃GeO₈ ends, before relaxing and in one cell of its face, in O₂, Zr₂ at 1.0 Å, O₂ at 1.9 Å, O₂ at 2.6 Å", "BaS ends, before relaxing and in one cell of its face, in BaS, BaS at 3.2 Å"], "other_endings": ["in the same DFT with Zr₃GeO₈ ending in O₂, ZrGe at 0.9 Å, O₂ at 1.9 Å, O₂ at 2.6 Å, which ranks 0.07 J/m² behind: valence offset +2.83 eV, conduction offset +0.18 eV, dipole −0.93 eV and work of separation 0.48 J/m², with a bare ionisation energy of 8.66 eV for Zr₃GeO₈ and S–Zr nearest across (its joined cell's furthest atom, of S, moved 0.78 Å)"], "bonding": "shortest distance across 2.68 Å (S–Zr, the film's atom first); contacts within 1.17 times their covalent radii and 0.7 Å of both atoms' shortest: S–Zr 2.0 per nm² at 2.68–2.73 Å, Ba–O 7.0 per nm² at 2.74–3.11 Å", "structure": {"cell_A": [[10.018, 0.0, 0.0], [0.0, 10.018, 0.0], [0.0, 0.0, 51.84]], "symbols": "O O Zr Ge O O O O Zr Zr O O O O Zr Ge O O O O Zr Zr O O O O Zr Ge O O O O Zr Zr O O O O Zr Ge O O O O Zr Zr O O O O Zr Ge O O O O Zr Zr O O O O Zr Ge O O O O Zr Zr O O O O Zr Ge O O O O Zr Zr O O O O Zr Ge O O O O Zr Zr O O O O Zr Ge O O O O Zr Zr O O O O Zr Ge O O O O Zr Zr O O O O Zr Ge O O O O Zr Zr O O O O Zr Ge O O O O Zr Zr O O O O Zr Ge O O O O Zr Zr O O O O Zr Ge O O O O Zr Zr O O O O Zr Ge O O O O Zr Zr O O O O Zr Ge O O O O Zr Zr O O Ba S Ba S Ba S Ba S Ba S Ba S Ba S Ba S Ba S Ba S Ba S Ba S Ba S Ba S Ba S Ba S Ba S Ba S Ba S Ba S Ba S Ba S Ba S Ba S Ba S Ba S Ba S Ba S Ba S Ba S", "substrate_atoms": 192, "positions_from_the_learned_potential_A": [[3.66, 3.67, 6.51], [1.33, 1.34, 6.51], [10.01, 0.0, 7.45], [2.5, 2.51, 7.21], [3.58, 1.42, 8.18], [1.42, 3.58, 8.18], [0.96, 0.97, 9.11], [4.04, 4.04, 9.11], [10.02, 2.51, 10.0], [2.5, 0.0, 10.0], [3.48, 1.53, 10.93], [1.53, 3.48, 10.93], [1.07, 1.07, 11.69], [3.94, 3.94, 11.69], [2.5, 2.5, 12.63], [0.0, 0.0, 12.63], [1.07, 3.94, 13.57], [3.94, 1.07, 13.57], [3.49, 3.49, 14.29], [1.52, 1.52, 14.29], [2.5, 0.0, 15.24], [0.0, 2.5, 15.24], [0.99, 4.02, 16.2], [4.02, 0.99, 16.2], [3.57, 3.57, 16.92], [1.44, 1.44, 16.92], [0.0, 0.0, 17.86], [2.5, 2.5, 17.86], [3.57, 1.44, 18.79], [1.44, 3.57, 18.79], [0.99, 0.99, 19.52], [4.02, 4.02, 19.52], [0.0, 2.5, 20.47], [2.5, 0.0, 20.47], [3.49, 1.5, 21.43], [1.54, 3.48, 21.43], [1.05, 1.11, 22.21], [3.98, 3.85, 22.24], [2.52, 2.46, 23.11], [9.95, 0.06, 23.09], [1.22, 3.98, 23.97], [3.7, 0.89, 23.95], [3.64, 3.36, 25.04], [1.41, 1.51, 24.89], [2.51, 10.0, 25.62], [9.9, 2.32, 25.86], [1.14, 3.76, 26.7], [3.81, 0.95, 26.73], [3.66, 8.68, 6.51], [1.33, 6.35, 6.51], [10.01, 5.01, 7.45], [2.5, 7.51, 7.21], [3.58, 6.43, 8.18], [1.42, 8.59, 8.18], [0.96, 5.97, 9.11], [4.04, 9.05, 9.11], [10.02, 7.52, 10.0], [2.5, 5.01, 10.0], [3.48, 6.54, 10.93], [1.53, 8.49, 10.93], [1.07, 6.08, 11.69], [3.94, 8.95, 11.69], [2.5, 7.51, 12.63], [0.0, 5.01, 12.63], [1.07, 8.95, 13.57], [3.94, 6.08, 13.57], [3.49, 8.5, 14.29], [1.52, 6.53, 14.29], [2.5, 5.01, 15.24], [0.0, 7.51, 15.24], [0.99, 9.03, 16.2], [4.02, 5.99, 16.2], [3.57, 8.58, 16.92], [1.44, 6.44, 16.92], [0.0, 5.01, 17.86], [2.5, 7.51, 17.86], [3.57, 6.44, 18.79], [1.44, 8.58, 18.79], [0.99, 5.99, 19.52], [4.02, 9.03, 19.52], [0.0, 7.51, 20.47], [2.5, 5.01, 20.47], [3.5, 6.5, 21.44], [1.52, 8.5, 21.44], [1.07, 6.09, 22.13], [3.95, 8.88, 22.14], [2.51, 7.48, 23.04], [0.05, 4.99, 23.07], [1.02, 8.96, 23.98], [3.96, 5.98, 23.99], [3.44, 8.4, 24.77], [1.54, 6.49, 24.76], [2.44, 4.88, 25.61], [0.05, 7.61, 25.52], [1.18, 8.79, 26.67], [3.84, 5.93, 26.64], [8.67, 3.67, 6.51], [6.34, 1.34, 6.51], [5.0, 0.0, 7.45], [7.51, 2.51, 7.21], [8.59, 1.42, 8.18], [6.43, 3.58, 8.18], [5.97, 0.97, 9.11], [9.05, 4.04, 9.11], [5.01, 2.51, 10.0], [7.51, 0.0, 10.0], [8.49, 1.53, 10.93], [6.54, 3.48, 10.93], [6.08, 1.07, 11.69], [8.95, 3.94, 11.69], [7.51, 2.5, 12.63], [5.01, 0.0, 12.63], [6.08, 3.94, 13.57], [8.95, 1.07, 13.57], [8.5, 3.49, 14.29], [6.53, 1.52, 14.29], [7.51, 0.0, 15.24], [5.01, 2.5, 15.24], [5.99, 4.02, 16.2], [9.03, 0.99, 16.2], [8.58, 3.57, 16.92], [6.44, 1.44, 16.92], [5.01, 0.0, 17.86], [7.51, 2.5, 17.86], [8.58, 1.44, 18.79], [6.44, 3.57, 18.79], [5.99, 0.99, 19.52], [9.03, 4.02, 19.52], [5.01, 2.5, 20.47], [7.51, 0.0, 20.47], [8.48, 1.53, 21.46], [6.53, 3.5, 21.44], [6.04, 1.16, 22.29], [8.96, 3.91, 22.23], [7.5, 2.54, 23.15], [4.94, 0.0, 23.06], [6.27, 4.03, 24.01], [8.88, 1.11, 24.06], [8.61, 3.5, 24.93], [6.32, 1.57, 25.18], [7.22, 9.87, 25.76], [5.05, 2.63, 26.3], [6.31, 4.27, 26.75], [8.61, 1.05, 26.78], [8.67, 8.68, 6.51], [6.34, 6.35, 6.51], [5.0, 5.01, 7.45], [7.51, 7.51, 7.21], [8.59, 6.43, 8.18], [6.43, 8.59, 8.18], [5.97, 5.97, 9.11], [9.05, 9.05, 9.11], [5.01, 7.52, 10.0], [7.51, 5.01, 10.0], [8.49, 6.54, 10.93], [6.54, 8.49, 10.93], [6.08, 6.08, 11.69], [8.95, 8.95, 11.69], [7.51, 7.51, 12.63], [5.01, 5.01, 12.63], [6.08, 8.95, 13.57], [8.95, 6.08, 13.57], [8.5, 8.5, 14.29], [6.53, 6.53, 14.29], [7.51, 5.01, 15.24], [5.01, 7.51, 15.24], [5.99, 9.03, 16.2], [9.03, 5.99, 16.2], [8.58, 8.58, 16.92], [6.44, 6.44, 16.92], [5.01, 5.01, 17.86], [7.51, 7.51, 17.86], [8.58, 6.44, 18.79], [6.44, 8.58, 18.79], [5.99, 5.99, 19.52], [9.03, 9.03, 19.52], [5.01, 7.51, 20.47], [7.51, 5.01, 20.47], [8.49, 6.54, 21.44], [6.51, 8.54, 21.45], [6.08, 6.12, 22.16], [8.92, 8.97, 22.17], [7.5, 7.55, 23.06], [5.1, 4.96, 23.07], [6.06, 9.02, 24.02], [9.0, 6.09, 24.0], [8.43, 8.57, 24.81], [6.56, 6.57, 24.78], [7.7, 5.15, 25.67], [4.87, 7.29, 25.6], [5.84, 8.7, 26.67], [8.95, 6.42, 26.69], [7.02, 8.71, 45.33], [8.02, 1.7, 45.32], [8.02, 1.7, 42.18], [7.02, 8.72, 42.19], [7.01, 8.72, 38.96], [8.02, 1.7, 38.96], [8.02, 1.7, 35.75], [7.01, 8.72, 35.75], [7.01, 8.69, 32.53], [8.0, 1.7, 32.62], [8.08, 1.65, 29.4], [7.1, 8.72, 29.51], [9.02, 4.7, 45.33], [0.01, 7.71, 45.32], [0.01, 7.72, 42.18], [9.02, 4.71, 42.19], [9.02, 4.71, 38.96], [0.0, 7.72, 38.96], [0.0, 7.72, 35.75], [9.02, 4.71, 35.75], [9.01, 4.72, 32.51], [0.0, 7.72, 32.58], [0.02, 7.71, 29.23], [8.94, 4.63, 29.45], [3.01, 6.71, 45.33], [4.01, 9.71, 45.32], [4.01, 9.72, 42.18], [3.01, 6.71, 42.19], [3.01, 6.71, 38.96], [4.01, 9.72, 38.96], [4.01, 9.72, 35.75], [3.01, 6.71, 35.75], [3.01, 6.73, 32.54], [4.03, 9.76, 32.56], [4.07, 9.67, 29.16], [2.97, 6.73, 29.55], [5.01, 2.7, 45.33], [6.02, 5.71, 45.32], [6.02, 5.71, 42.18], [5.01, 2.71, 42.19], [5.01, 2.71, 38.96], [6.01, 5.71, 38.96], [6.01, 5.71, 35.75], [5.01, 2.71, 35.75], [5.0, 2.7, 32.48], [6.0, 5.66, 32.56], [5.97, 5.7, 29.19], [4.99, 2.67, 28.99], [1.01, 0.7, 45.33], [2.01, 3.7, 45.32], [2.01, 3.71, 42.18], [1.01, 0.7, 42.19], [1.0, 0.7, 38.96], [2.01, 3.71, 38.96], [2.01, 3.71, 35.75], [1.0, 0.7, 35.75], [1.02, 0.69, 32.48], [2.02, 3.7, 32.6], [1.91, 3.74, 29.33], [1.05, 0.79, 29.38]], "relaxed_positions_A": [[3.66, 3.67, 6.51], [1.33, 1.34, 6.51], [10.01, 0.0, 7.45], [2.5, 2.51, 7.21], [3.58, 1.42, 8.18], [1.42, 3.58, 8.18], [0.96, 0.97, 9.11], [4.04, 4.04, 9.11], [10.02, 2.51, 10.0], [2.5, 0.0, 10.0], [3.48, 1.53, 10.93], [1.53, 3.48, 10.93], [1.07, 1.07, 11.69], [3.94, 3.94, 11.69], [2.5, 2.5, 12.63], [0.0, 0.0, 12.63], [1.07, 3.94, 13.57], [3.94, 1.07, 13.57], [3.49, 3.49, 14.29], [1.52, 1.52, 14.29], [2.5, 0.0, 15.24], [0.0, 2.5, 15.24], [0.99, 4.02, 16.2], [4.02, 0.99, 16.2], [3.57, 3.57, 16.92], [1.44, 1.44, 16.92], [0.0, 0.0, 17.86], [2.5, 2.5, 17.86], [3.57, 1.44, 18.79], [1.44, 3.57, 18.79], [0.99, 0.99, 19.52], [4.02, 4.02, 19.52], [0.0, 2.5, 20.47], [2.5, 0.0, 20.47], [3.51, 1.49, 21.41], [1.53, 3.47, 21.4], [1.08, 1.08, 22.14], [3.96, 3.87, 22.17], [2.54, 2.44, 23.11], [9.98, 0.07, 23.06], [1.12, 3.93, 23.92], [3.76, 0.88, 23.92], [3.56, 3.34, 24.91], [1.47, 1.46, 24.82], [2.63, 10.04, 25.63], [9.9, 2.29, 25.74], [1.05, 3.74, 26.65], [3.84, 1.12, 26.69], [3.66, 8.68, 6.51], [1.33, 6.35, 6.51], [10.01, 5.01, 7.45], [2.5, 7.51, 7.21], [3.58, 6.43, 8.18], [1.42, 8.59, 8.18], [0.96, 5.97, 9.11], [4.04, 9.05, 9.11], [10.02, 7.52, 10.0], [2.5, 5.01, 10.0], [3.48, 6.54, 10.93], [1.53, 8.49, 10.93], [1.07, 6.08, 11.69], [3.94, 8.95, 11.69], [2.5, 7.51, 12.63], [0.0, 5.01, 12.63], [1.07, 8.95, 13.57], [3.94, 6.08, 13.57], [3.49, 8.5, 14.29], [1.52, 6.53, 14.29], [2.5, 5.01, 15.24], [0.0, 7.51, 15.24], [0.99, 9.03, 16.2], [4.02, 5.99, 16.2], [3.57, 8.58, 16.92], [1.44, 6.44, 16.92], [0.0, 5.01, 17.86], [2.5, 7.51, 17.86], [3.57, 6.44, 18.79], [1.44, 8.58, 18.79], [0.99, 5.99, 19.52], [4.02, 9.03, 19.52], [0.0, 7.51, 20.47], [2.5, 5.01, 20.47], [3.5, 6.5, 21.4], [1.52, 8.5, 21.41], [1.06, 6.08, 22.11], [3.96, 8.88, 22.12], [2.5, 7.48, 23.04], [0.01, 5.02, 23.06], [1.01, 8.95, 23.93], [3.92, 5.96, 23.93], [3.42, 8.36, 24.74], [1.5, 6.48, 24.72], [2.34, 4.81, 25.55], [0.1, 7.71, 25.54], [1.28, 8.85, 26.65], [3.77, 5.71, 26.61], [8.67, 3.67, 6.51], [6.34, 1.34, 6.51], [5.0, 0.0, 7.45], [7.51, 2.51, 7.21], [8.59, 1.42, 8.18], [6.43, 3.58, 8.18], [5.97, 0.97, 9.11], [9.05, 4.04, 9.11], [5.01, 2.51, 10.0], [7.51, 0.0, 10.0], [8.49, 1.53, 10.93], [6.54, 3.48, 10.93], [6.08, 1.07, 11.69], [8.95, 3.94, 11.69], [7.51, 2.5, 12.63], [5.01, 0.0, 12.63], [6.08, 3.94, 13.57], [8.95, 1.07, 13.57], [8.5, 3.49, 14.29], [6.53, 1.52, 14.29], [7.51, 0.0, 15.24], [5.01, 2.5, 15.24], [5.99, 4.02, 16.2], [9.03, 0.99, 16.2], [8.58, 3.57, 16.92], [6.44, 1.44, 16.92], [5.01, 0.0, 17.86], [7.51, 2.5, 17.86], [8.58, 1.44, 18.79], [6.44, 3.57, 18.79], [5.99, 0.99, 19.52], [9.03, 4.02, 19.52], [5.01, 2.5, 20.47], [7.51, 0.0, 20.47], [8.47, 1.54, 21.41], [6.53, 3.5, 21.43], [6.08, 1.11, 22.28], [8.92, 3.95, 22.19], [7.52, 2.54, 23.16], [4.99, -0.05, 23.08], [6.12, 3.88, 24.04], [8.97, 1.21, 23.97], [8.56, 3.53, 24.87], [6.37, 1.47, 25.36], [7.15, 9.76, 26.13], [5.1, 2.75, 26.2], [6.37, 4.39, 26.72], [8.7, 1.09, 26.72], [8.67, 8.68, 6.51], [6.34, 6.35, 6.51], [5.0, 5.01, 7.45], [7.51, 7.51, 7.21], [8.59, 6.43, 8.18], [6.43, 8.59, 8.18], [5.97, 5.97, 9.11], [9.05, 9.05, 9.11], [5.01, 7.52, 10.0], [7.51, 5.01, 10.0], [8.49, 6.54, 10.93], [6.54, 8.49, 10.93], [6.08, 6.08, 11.69], [8.95, 8.95, 11.69], [7.51, 7.51, 12.63], [5.01, 5.01, 12.63], [6.08, 8.95, 13.57], [8.95, 6.08, 13.57], [8.5, 8.5, 14.29], [6.53, 6.53, 14.29], [7.51, 5.01, 15.24], [5.01, 7.51, 15.24], [5.99, 9.03, 16.2], [9.03, 5.99, 16.2], [8.58, 8.58, 16.92], [6.44, 6.44, 16.92], [5.01, 5.01, 17.86], [7.51, 7.51, 17.86], [8.58, 6.44, 18.79], [6.44, 8.58, 18.79], [5.99, 5.99, 19.52], [9.03, 9.03, 19.52], [5.01, 7.51, 20.47], [7.51, 5.01, 20.47], [8.48, 6.56, 21.41], [6.51, 8.52, 21.44], [6.09, 6.08, 22.19], [8.9, 8.99, 22.19], [7.47, 7.58, 23.14], [5.07, 4.91, 23.06], [6.05, 8.95, 24.04], [8.98, 6.14, 23.97], [8.39, 8.64, 24.94], [6.56, 6.55, 24.83], [7.82, 5.22, 25.72], [4.77, 7.15, 25.62], [5.45, 8.65, 26.67], [9.08, 6.46, 26.68], [7.14, 8.88, 45.2], [8.14, 1.87, 45.19], [8.14, 1.87, 42.05], [7.14, 8.88, 42.05], [7.13, 8.88, 38.83], [8.14, 1.87, 38.83], [8.14, 1.87, 35.62], [7.13, 8.88, 35.62], [7.14, 8.87, 32.39], [8.1, 1.84, 32.43], [8.26, 1.94, 29.29], [7.34, 9.06, 28.77], [9.14, 4.87, 45.2], [0.13, 7.88, 45.19], [0.13, 7.88, 42.05], [9.14, 4.88, 42.05], [9.14, 4.88, 38.83], [0.12, 7.88, 38.83], [0.12, 7.88, 35.62], [9.14, 4.88, 35.62], [9.13, 4.89, 32.45], [0.09, 7.9, 32.4], [0.23, 7.89, 29.18], [9.04, 4.88, 29.42], [3.13, 6.87, 45.2], [4.13, 9.88, 45.19], [4.13, 9.89, 42.05], [3.13, 6.88, 42.05], [3.13, 6.88, 38.83], [4.13, 9.89, 38.83], [4.13, 9.89, 35.62], [3.13, 6.88, 35.62], [3.12, 6.9, 32.47], [4.19, 9.91, 32.37], [4.14, 9.83, 29.09], [3.14, 6.92, 29.46], [5.13, 2.87, 45.2], [6.14, 5.87, 45.19], [6.14, 5.88, 42.05], [5.13, 2.87, 42.05], [5.13, 2.87, 38.83], [6.13, 5.88, 38.83], [6.13, 5.88, 35.62], [5.13, 2.87, 35.62], [5.12, 2.88, 32.39], [6.12, 5.87, 32.35], [6.07, 5.85, 29.12], [5.1, 2.82, 28.88], [1.13, 0.86, 45.2], [2.13, 3.87, 45.19], [2.13, 3.87, 42.05], [1.13, 0.87, 42.05], [1.12, 0.87, 38.83], [2.13, 3.87, 38.83], [2.13, 3.87, 35.62], [1.12, 0.87, 35.62], [1.15, 0.86, 32.41], [2.14, 3.87, 32.43], [2.02, 3.93, 29.25], [1.19, 0.96, 29.32]], "largest_force_eV_per_A": 0.068}, "run_times": ["structure search with the learned potential PET-MAD and D3 (252 atoms): 721 s on 16 vCPUs (Intel Xeon).", "r²SCAN+rVV10 potentials and edges of a bulk crystal in our DFT code, 2 runs (2 to 12 atoms): 5 to 9 s each on 16 vCPUs (AMD EPYC, Intel Xeon).", "HSE06 band edges of a bulk crystal in our DFT code, 2 runs (2 to 12 atoms): 8 to 13 s each on 16 vCPUs (AMD EPYC).", "r²SCAN+rVV10 relaxation of a slab in our DFT code, 5 runs (60 to 252 atoms): 42 to 2,664 s each on 16 vCPUs (AMD EPYC, Intel Xeon).", "r²SCAN+rVV10 single point of a slab in our DFT code, 5 runs (60 to 252 atoms): 31 to 481 s each on 16 vCPUs (AMD EPYC, Intel Xeon)."]}